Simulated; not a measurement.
{"title": "Diffusion of Al through NiSi₂, as an interstitial", "series": ["Al in silicides, between the sites", "Guests in NiSi₂, between the sites"], "method": "Plane-wave PAW DFT in our DFT code, in a neutral periodic cell of the ideal crystal, of fixed size, at 0 K, with no zero-point energy or spin–orbit coupling. The learned potential PET-MAD-S 1.6 proposed starting structures, and gives none of the values. r²SCAN relaxed them with quicker settings: a 2×2×2 k-mesh, a smearing of 0.2 eV, coarser grids, larger cores for a host's late metals, and plane waves that fade out around 390 eV. r²SCAN's energies are single points at those structures, on a 5×5×5 mesh (interpolated from a coarser one) with that cutoff at 510 eV and a search for lower electronic and magnetic states, and are extrapolated from a smearing of 0.1 eV to none. PBEsol, RPBE and optB86b-vdW gave single points on the coarse mesh, with spin only where r²SCAN has moments and with those structures stretched to each one's own lattice, and take r²SCAN's correction for the mesh.", "search": "The potential found 12 forms and tried 69 paths between them. r²SCAN then made 21 relaxations, screened the saddles that could matter by single points, and made 14 climbing-image elastic bands, from bent starts. No saddle's vibrations were calculated. The search lets the guest push out a host atom that stays near, but adds no other defect to the ideal crystal. This is diffusion through the perfect lattice, while in a real film grain boundaries are often much faster.", "definitions": "The migration barrier is the highest saddle of the lowest path found on which the guest can travel without end, over the defect's lowest form. The highest saddle over the guest's own element is the solution energy plus the barrier. The guest comes from face-centred cubic Al. A relaxation volume is by how much the defect would swell a free crystal, and directions are on the conventional cell's three axes.", "known_errors": "Interstitials' barriers in compounds haven't been checked against measurements. In tests, a final mesh 1.6 times as dense moved 9 barriers by 0.01 eV on average (0.4% of their size, and 0.03 eV at most), and 21 vacancies' formation energies by 0.03 eV on average (1.4% of their size, and 0.13 eV at most). Cells of twice the size moved 14 barriers by 0.09 eV on average (3.0% of their size, and 0.39 eV at most), and 12 vacancies' formation energies by 0.07 eV on average (2.3% of their size, and 0.29 eV at most). VASP in our DFT code's place moved 7 barriers by 0.01 eV on average (0.3% of their size, and 0.02 eV at most), and 4 vacancies' formation energies by 0.01 eV on average (0.3% of their size, and 0.02 eV at most). The search can miss a lower path or form. Of 53 routes that a test searched again, twice as hard and with other potentials, 4 ended with a saddle or a resting form over 0.1 eV lower, and 2 with one that much higher, by up to 23% of the barrier. ", "host": {"name": "NiSi₂", "structure": "fluorite", "space_group": "Fm-3m (225)", "r²SCAN lattice constants, Å": [5.386, 5.386, 5.386], "r²SCAN bulk modulus, GPa": 161, "supercell": "192 sites, at least 15.23 Å from their images", "formation energy, eV per atom": {"r²SCAN": -0.35, "PBEsol": -0.45, "RPBE": -0.31, "optB86b-vdW": -0.33}, "r²SCAN mean Bader charges, e": {"Ni": -0.97, "Si": 0.49}, "r²SCAN chemical potentials, in eV from the pure elements'": {"Ni-rich (where Si vacancies cost nothing)": {"Ni": -0.71, "Si": -0.17}, "Si-rich": {"Ni": -1.05, "Si": 0.0}}}, "values": {"migration barrier, eV": {"r²SCAN": 1.53, "PBEsol": 1.36, "RPBE": 1.33, "optB86b-vdW": 1.36}, "solution energy, eV": {"r²SCAN": 3.67, "PBEsol": 3.17, "RPBE": 2.88, "optB86b-vdW": 3.04}, "highest saddle over the guest's own element, eV": {"r²SCAN": 5.2, "PBEsol": 4.53, "RPBE": 4.21, "optB86b-vdW": 4.4}, "directions": "That barrier is for travel in all three dimensions.", "agreement": "r²SCAN, PBEsol, RPBE and optB86b-vdW put the migration barrier from 1.33 to 1.53 eV, a spread of 13% of r²SCAN's value."}, "rates": {"about": "Each is log₁₀ of a rate in s⁻¹, as ν exp(−E/kT) with that functional's energy. ν is 4.8 THz, the frequency in a sine-shaped well of the limiting hop's r²SCAN height, length and mass. That leaves out the entropy and the number of equivalent hops, which can add two or more decades, and an error of 0.1 eV is 0.75 decades at 400 °C.", "one interstitial's passages over the highest saddle": {"100 °C": {"r²SCAN": -8.0, "PBEsol": -5.7, "RPBE": -5.3, "optB86b-vdW": -5.6}, "400 °C": {"r²SCAN": 1.2, "PBEsol": 2.5, "RPBE": 2.7, "optB86b-vdW": 2.5}, "800 °C": {"r²SCAN": 5.5, "PBEsol": 6.3, "RPBE": 6.4, "optB86b-vdW": 6.3}}}, "the lowest form, in r²SCAN": {"form": "The guest is on a site of Si, 0.05 Å from its centre. An atom of Si (2.6 Å from the guest) lies off the sites, 2.24 Å from an atom of Si.", "guest's nearest atoms' distances, Å": {"Ni": [2.37, 2.44, 2.44, 2.45], "Si": [2.57, 2.62, 2.68, 2.68, 2.7, 2.76, 2.76]}, "guest's Bader charge, e": 2.19, "guest's Bader volume, Å³": 4.8, "guest's moment, μB": 0.0, "relaxation volume, Å³": 19.0, "atoms around the guest (x y z from it, Å)": "Ni -1.41 -1.35 -1.35; Ni 1.36 1.40 -1.46; Ni 1.36 -1.46 1.40; Ni -1.40 1.42 1.42; Si 1.06 1.66 1.66; Si 2.62 0.08 0.08; Si -0.02 -2.68 0.01; Si -0.02 0.01 -2.68; Si -2.70 0.04 0.04; Si -0.08 -0.16 2.75; Si -0.08 2.75 -0.16"}, "the highest saddle, in r²SCAN": {"on a hop in which": "an atom of Si moves 2.46 Å and the guest moves 2.29 Å", "guest's nearest atoms' distances, Å": {"Ni": [2.35, 2.41, 2.41], "Si": [2.37, 2.37, 2.4, 2.49, 2.8, 2.81, 2.81]}, "guest's Bader charge, e": 2.15, "guest's Bader volume, Å³": 4.8, "guest's moment, μB": 0.0, "relaxation volume, Å³": 20.6, "atoms around the guest (x y z from it, Å)": "Ni -0.57 -0.57 2.20; Si 0.94 -1.97 0.90; Si -1.97 0.94 0.90; Si 1.70 1.70 0.03; Ni -0.56 2.27 -0.58; Ni 2.27 -0.56 -0.58; Si 0.92 0.92 -2.12; Si -1.89 -1.89 0.81; Si 0.86 -1.86 -1.92; Si -1.86 0.86 -1.92; Si -1.81 -1.81 -1.87; Ni -0.47 -3.22 -0.53; Ni -3.22 -0.47 -0.53; Ni -0.48 -0.48 -3.30"}, "path": {"about": "Energies here are r²SCAN's with the quicker settings, over form A, which is the lowest with the final ones. These hops can be repeated without end, and each round advances the guest by 2.69 Å along [1 0 0] on average.", "forms": {"A": {"energy, eV": 0.0, "form": "The guest is on a site of Si, 0.05 Å from its centre. An atom of Si (2.6 Å from the guest) lies off the sites, 2.24 Å from an atom of Si."}, "B": {"energy, eV": 0.04, "form": "The guest is on a site of Si, 0.05 Å from its centre. An atom of Si (2.7 Å from the guest) lies off the sites, 2.27 Å from an atom of Si."}, "C": {"energy, eV": 0.16, "form": "The guest lies off the sites, 2.33 Å from the nearest."}}, "hops": [{"from": "A", "to": "B", "in which": "an atom of Si moves 0.52 Å", "top, eV": 0.05}, {"from": "B", "to": "A", "in which": "an atom of Si moves 0.52 Å", "top, eV": 0.05}, {"from": "A", "to": "C", "in which": "an atom of Si moves 2.46 Å and the guest moves 2.29 Å", "top, eV": 1.49}, {"from": "C", "to": "A", "in which": "an atom of Si moves 2.46 Å and the guest moves 2.29 Å", "top, eV": 1.49}]}, "run_times": ["r²SCAN relaxation of the perfect supercell, in our DFT code (192 atoms): 103 s on 16 vCPUs (AMD EPYC).", "r²SCAN single points at the full cutoff, on the fine mesh with a search for lower electronic states, and on the coarse mesh, in our DFT code, 4 runs (192 to 193 atoms): 66 to 92 s each on one H100.", "single points in PBEsol, RPBE, optB86b-vdW, in our DFT code, 2 runs (192 to 193 atoms): 13 to 31 s each on one H100.", "relaxations of a reference crystal or molecule in each functional, in our DFT code, 8 runs (1 to 8 atoms): 6 to 23 s each on 8 vCPUs (AMD EPYC, Intel Xeon).", "a search for forms and paths with the learned potential PET-MAD-S 1.6, which only proposes structures, 2 runs (193 atoms): 1,844 to 1,948 s each on 16 vCPUs (AMD EPYC, Intel Xeon).", "a stretch of the search for the lowest path, which is many r²SCAN relaxations and elastic bands, in our DFT code (193 atoms): 453 s on one H100."]}